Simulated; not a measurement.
{"formula": "SrAgP2O7", "space_group": "P2_1/c", "property": "band gap", "method": {"name": "HSE06, without phonons or spin–orbit coupling", "program": "dft", "known_error": "We have no test on such magnets, and in our tests on 44 magnetic insulators of 3d metals HSE06 missed the measured gap by 0.7 eV on average."}, "notes": ["Coordinates of k are in the reciprocal axes of the conventional cell.", "The remaining notes are on the crystal's structure and ground state.", "r²SCAN can choose the wrong magnetic order, or give one to a crystal that really has none."], "values": {"band_gap_eV": 2.36, "gap_type": "indirect", "valence_top_at": "zone-boundary point k = (0, 0.5, 0)", "conduction_bottom_at": "zone-boundary point k = (0.5, 0, 0)", "least_direct_gap_eV": 2.4, "least_direct_gap_at": "zone-boundary point k = (0, 0.5, 0)", "sizes_of_the_largest_moments_within_atomic_spheres_μB": {"Ag": 0.55}}, "structure": {"cell": {"a": 5.534, "b": 8.405, "c": 13.769, "beta": 113.57}, "sites": [["Ag", "4e", 0.1778, 0.1435, 0.3935], ["Sr", "4e", 0.4916, 0.6613, 0.7761], ["P", "4e", 0.0903, 0.5397, 0.3391], ["P", "4e", 0.1778, 0.7008, 0.9851], ["O", "4e", 0.0068, 0.1297, 0.8492], ["O", "4e", 0.1127, 0.1643, 0.5387], ["O", "4e", 0.1642, 0.1288, 0.2297], ["O", "4e", 0.1933, 0.6147, 0.4559], ["O", "4e", 0.265, 0.6084, 0.9079], ["O", "4e", 0.3065, 0.5558, 0.2992], ["O", "4e", 0.3615, 0.6832, 0.0993]], "relaxed_in": "r²SCAN", "starting_structure": "a guess, made by putting other elements into another crystal's structure, and relaxing or resizing it with learned potentials"}, "ground_state": {"method": "r²SCAN", "program": "dft", "energy_above_hull_meV_per_atom": 0, "band_gap_eV": 0.95, "magnetic_order": "antiferromagnetic"}, "run_times": {"this_property": ["HSE06 single point with band energies (44 atoms, 18 k-points, bands at 8 k-points, spin-polarised): 1.7 min on 32 vCPUs (AMD EPYC)."]}}